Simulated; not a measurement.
{"material": "Pm-3m PbTiO₃(100) on F-43m AlSb(100)", "family": "junctions of semiconductors and insulators", "design": {"substrate": "AlSb", "film": "PbTiO3 Pm-3m", "fit": 1}, "method": "One abrupt interface between two stoichiometric slabs in vacuum, at 0 K, with the film strained to the substrate. The bulk runs that line the slabs up are on that build too, but HSE06's edges are from an earlier one, and keep the places that they have there against the middle of r²SCAN+rVV10's gap. Indices are on the axes of each space group's standard setting. Each crystal was relaxed beforehand in r²SCAN+rVV10 in VASP. The learned potential PET-MAD ranked its faces and endings, and with D3 chose the arrangement, and but for magnetic metals and some other magnets set the film's thinning and inner displacements and each slab's far face, which DFT at first holds as they are. On earlier builds of our DFT code (PAW, 480 eV, dipole correction), r²SCAN+rVV10 first relaxed up to 6 Å on each side of the interface, and the same atoms of each slab alone, for up to three pairs of endings. The reported pair is the one that then had the highest work of separation less the cost of its two cuts, which is the potential's. Our DFT code's own optimiser moved every atom of the film, in the joined cell and alone, and the substrate's outer layers in the joined cell. The bare substrate stayed as it was. In the joined cell the film also started from the evenly strained crystal's heights, and the lower result counts. Band edges are those of the unstrained bulk crystals in HSE06, plus any spin–orbit shift, lined up by the atoms' potentials in each slab's middle, and followed to the interface along any field there. The spin–orbit shifts of PbTiO₃ are HSE06's own, on that build. They're how far the whole zone's edges move, against the mean potential, when the coupling is turned on. The spin–orbit shifts of AlSb are from r²SCAN in VASP.", "check_against_measurements": {"summary": "The valence offsets were compared with published measurements on 103 pairs, whatever face was measured, and the conduction offsets on 40, many of them derived from measured gaps. They were 0.91 and 0.93 eV off (root mean square). Half of the valence offsets were within 0.38 eV, but 19 missed by over 1 eV, and the worst by 3.9 eV. Sorted afterwards, those with a face that is said to be made neutral by a partly filled plane, or with a warning of a field, did no better than predicting no change, and those with a gap of over 6 eV were about 1.2 eV off. The work and the dipole are unchecked. About a fifth of the library was added after this comparison: most of its magnets, ordered alloys and semimetals, every crystal of over 24 atoms, and those with Pr, Nd or a noble gas.", "properties": {"valence offset": {"bar": "missed, with a mean error in a change of 0.92 eV, against a bar of 0.35 and 1.76 for predicting no change", "least_change_taken_as_resolved": "0.95 eV"}, "conduction offset": {"bar": "missed, with a mean error in a change of 0.70 eV, against a bar of 0.35 and 1.42 for predicting no change", "least_change_taken_as_resolved": "0.95 eV"}}}, "known_limit": "Our DFT code often warns that a k-mesh, which is shifted off Γ, lacks the crystal's symmetry. For 107 bulk crystals with that warning, the HSE06 gaps were within 0.1 eV of VASP's. Its effect on the slabs is untested.", "warnings": ["Nothing tests how far the two crystals would react in time, or whether this interface could be grown. Other faces, endings or oxygen contents can give very different values."], "caution": "Some of these results are doubtful; see the notes after them.", "substrate": {"formula": "AlSb", "space_group": "F-43m", "lattice_lengths_A": [6.165, 6.165, 6.165], "face": "(100)", "cells_in_the_ending": 2, "outer_planes_before_relaxing": "Al, Sb₂ at 1.5 Å", "on_the_relaxed_bare_face": "each element's outermost atom lies at a depth of 0.0 Å for Sb and 0.2 Å for Al", "hse06_gap_eV": 1.55, "r2scan_rvv10_gap_without_spin_orbit_coupling_eV": 1.45, "spin_orbit_coupling_included": true, "bare_ionisation_energy_eV": 5.06, "bare_electron_affinity_eV": 3.5}, "film": {"formula": "PbTiO3", "space_group": "Pm-3m", "lattice_lengths_A": [3.93, 3.93, 3.93], "face": "(100)", "cells_in_the_ending": 1, "outer_planes_before_relaxing": "TiO₂, PbO at 2.0 Å", "on_the_relaxed_bare_face": "each element's outermost atom lies at a depth of 0.0 Å for O, 0.2 Å for Ti and 1.8 Å for Pb", "note": "The lattice lengths are the unstrained crystal's, and the bare levels the strained film's.", "hse06_gap_eV": 2.69, "r2scan_rvv10_gap_without_spin_orbit_coupling_eV": 1.9, "spin_orbit_coupling_included": true, "bare_ionisation_energy_eV": 6.18, "bare_electron_affinity_eV": 3.49}, "fit": "5 cells of PbTiO₃(100) on 4 of AlSb(100), with [02-1] along [01-1], in 76.0 Å² and 189 atoms; the film is strained by −0.8% and −0.8% in the plane, and started at +2.1% along its normal", "values": {"valence_offset_eV": null, "conduction_offset_eV": null, "work_of_separation_J_per_m2": null, "shortest_distance_across_A": 1.83, "interface_dipole_eV": null, "alignment": null}, "standard_errors": {"valence_offset_eV": null, "conduction_offset_eV": null, "interface_dipole_eV": null}, "definitions": {"valence_offset_eV": "The film's valence edge less the substrate's.", "conduction_offset_eV": "The film's conduction edge less the substrate's.", "work_of_separation_J_per_m2": "The energy to part the interface into two relaxed slabs, with the film still strained.", "shortest_distance_across_A": "The shortest distance between an atom of the substrate and one of the film.", "interface_dipole_eV": "How far joining raises the film's levels against the substrate's, from where a common vacuum level puts them.", "standard_errors": "Rough allowances for a field in a slab, charge in r²SCAN's bands or a semimetal's gap on the k-mesh. They aren't statistical, and leave out the method's own error."}, "search": ["AlSb(100) is made neutral by a partly filled outer plane, and ends, before relaxing and in 2 cells of its face, in Al, Sb₂ at 1.5 Å", "PbTiO₃ ends, before relaxing and in one cell of its face, in TiO₂, PbO at 2.0 Å"], "other_endings": ["ranked 1.21 J/m² behind, while the films were nearly rigid, was the pair with PbTiO₃ ending in PbO, TiO₂ at 2.0 Å", "only the first pair of endings had its film freed, so the others' values aren't given"], "bonding": "shortest distance across 1.83 Å (O–Al, the film's atom first); contacts within 1.17 times their covalent radii and 0.7 Å of both atoms' shortest: O–Al 10.5 per nm² at 1.83–1.93 Å, Ti–Sb 1.3 per nm² at 3.23 Å", "structure": {"cell_A": [[0.0, 8.719, 0.0], [-8.719, 0.0, 0.0], [0.0, 0.0, 56.0]], "symbols": "Al Sb Sb Al Al Sb Sb Al Al Sb Sb Al Al Sb Sb Al Al Sb Sb Al Al Sb Sb Al Al Sb Sb Al Al Sb Sb Al Al Sb Sb Al Al Sb Sb Al Al Sb Sb Al Al Sb Sb Al Al Sb Sb Al Al Sb Sb Al Al Sb Sb Al Al Sb Sb Al Pb O Ti O O Pb O Ti O O Pb O Ti O O Pb O Ti O O Pb O Ti O O Pb O Ti O O Pb O Ti O O Pb O Ti O O Pb O Ti O O Pb O Ti O O Pb O Ti O O Pb O Ti O O Pb O Ti O O Pb O Ti O O Pb O Ti O O Pb O Ti O O Pb O Ti O O Pb O Ti O O Pb O Ti O O Pb O Ti O O Pb O Ti O O Pb O Ti O O Pb O Ti O O Pb O Ti O O Pb O Ti O O", "substrate_atoms": 64, "positions_from_the_learned_potential_A": [[-8.71, 0.04, 7.3], [-6.8, 4.37, 6.57], [-1.9, 4.37, 6.57], [-6.52, 2.19, 8.15], [-2.18, 2.19, 8.15], [-8.71, 2.14, 9.74], [-8.71, 6.58, 9.75], [-0.0, 0.0, 11.28], [-0.0, 4.36, 11.28], [-6.54, 4.36, 12.82], [-2.18, 4.36, 12.82], [-6.54, 2.18, 14.36], [-2.18, 2.18, 14.36], [-8.72, 2.18, 15.91], [-8.72, 6.54, 15.91], [-8.72, 0.0, 17.45], [-8.72, 4.36, 17.45], [-6.54, 4.36, 18.99], [-2.18, 4.36, 18.99], [-6.54, 2.18, 20.53], [-2.18, 2.18, 20.53], [-8.72, 2.18, 22.07], [-8.72, 6.54, 22.07], [-8.72, 0.0, 23.61], [-0.0, 4.36, 23.61], [-6.54, 4.41, 25.3], [-2.18, 4.39, 25.29], [-6.55, 2.07, 26.66], [-2.17, 2.01, 26.56], [-0.03, 1.54, 28.08], [-8.72, 7.24, 28.33], [-0.33, 2.74, 30.52], [-4.35, 4.4, 7.3], [-2.44, 0.01, 6.57], [-6.26, 0.01, 6.57], [-2.16, 6.55, 8.15], [-6.54, 6.55, 8.15], [-4.35, 6.5, 9.74], [-4.35, 2.22, 9.75], [-4.36, 4.36, 11.28], [-4.36, 0.0, 11.28], [-2.18, 0.0, 12.82], [-6.54, 0.0, 12.82], [-2.18, 6.54, 14.36], [-6.54, 6.54, 14.36], [-4.36, 6.54, 15.91], [-4.36, 2.18, 15.91], [-4.36, 4.36, 17.45], [-4.36, 0.0, 17.45], [-2.18, 0.0, 18.99], [-6.54, 0.0, 18.99], [-2.18, 6.54, 20.53], [-6.54, 6.54, 20.53], [-4.36, 6.54, 22.07], [-4.36, 2.18, 22.07], [-4.36, 4.36, 23.61], [-4.36, 0.0, 23.61], [-2.18, 8.62, 25.01], [-6.54, 0.01, 25.02], [-2.17, 6.69, 26.83], [-6.59, 6.73, 26.77], [-4.41, 7.21, 28.27], [-4.32, 1.36, 28.02], [-3.77, 1.22, 30.6], [-6.88, 8.33, 49.43], [-4.76, 7.2, 49.42], [-4.55, 7.31, 47.55], [-5.63, 0.22, 47.51], [-6.41, 6.36, 47.46], [-7.08, 8.25, 45.52], [-4.72, 7.21, 45.47], [-4.59, 7.3, 43.58], [-5.59, 0.23, 43.4], [-6.42, 6.36, 43.4], [-7.14, 8.22, 41.63], [-4.7, 7.21, 41.42], [-4.59, 7.3, 39.57], [-5.59, 0.23, 39.39], [-6.42, 6.36, 39.39], [-7.14, 8.22, 37.62], [-4.7, 7.21, 37.41], [-4.64, 7.25, 35.59], [-5.57, 0.25, 35.34], [-6.42, 6.35, 35.28], [-7.17, 8.1, 33.64], [-4.7, 7.28, 33.27], [-4.74, 7.16, 31.4], [-5.43, 0.4, 31.15], [-6.43, 6.34, 31.33], [-3.39, 1.35, 49.43], [-1.28, 0.22, 49.42], [-1.06, 0.34, 47.55], [-2.14, 1.96, 47.51], [-2.92, 8.1, 47.46], [-3.59, 1.28, 45.52], [-1.23, 0.23, 45.47], [-1.1, 0.33, 43.58], [-2.11, 1.98, 43.4], [-2.93, 8.1, 43.4], [-3.66, 1.25, 41.63], [-1.22, 0.24, 41.42], [-1.1, 0.33, 39.57], [-2.11, 1.98, 39.39], [-2.93, 8.1, 39.39], [-3.66, 1.25, 37.62], [-1.22, 0.24, 37.41], [-1.13, 0.29, 35.57], [-2.08, 1.99, 35.4], [-2.94, 8.1, 35.36], [-3.77, 1.1, 33.78], [-1.3, 0.31, 33.4], [-1.16, 0.09, 31.62], [-2.06, 2.01, 30.93], [-2.99, 8.39, 31.21], [-5.13, 4.84, 49.43], [-3.02, 3.71, 49.42], [-2.81, 3.82, 47.55], [-3.89, 5.45, 47.51], [-4.67, 2.87, 47.46], [-5.33, 4.77, 45.52], [-2.97, 3.72, 45.47], [-2.84, 3.81, 43.58], [-3.85, 5.46, 43.4], [-4.67, 2.87, 43.4], [-5.4, 4.73, 41.63], [-2.96, 3.72, 41.42], [-2.84, 3.81, 39.57], [-3.85, 5.46, 39.39], [-4.67, 2.87, 39.39], [-5.4, 4.73, 37.62], [-2.96, 3.72, 37.41], [-2.91, 3.77, 35.58], [-3.83, 5.48, 35.34], [-4.67, 2.87, 35.36], [-5.53, 4.72, 33.63], [-2.83, 3.75, 33.35], [-2.93, 3.9, 31.57], [-3.71, 5.54, 31.39], [-4.52, 2.78, 31.27], [-1.65, 6.58, 49.43], [-8.25, 5.45, 49.42], [-8.04, 5.57, 47.55], [-0.4, 7.19, 47.51], [-1.18, 4.61, 47.46], [-1.84, 6.51, 45.52], [-8.2, 5.46, 45.47], [-8.07, 5.56, 43.58], [-0.36, 7.21, 43.4], [-1.19, 4.61, 43.4], [-1.91, 6.48, 41.63], [-8.19, 5.47, 41.42], [-8.07, 5.56, 39.57], [-0.36, 7.21, 39.39], [-1.19, 4.61, 39.39], [-1.91, 6.48, 37.62], [-8.19, 5.47, 37.41], [-8.15, 5.52, 35.58], [-0.32, 7.21, 35.31], [-1.18, 4.61, 35.37], [-2.07, 6.4, 33.66], [-8.12, 5.3, 33.28], [-8.12, 5.53, 31.5], [-0.42, 7.14, 31.62], [-1.08, 4.34, 31.04], [-8.62, 3.1, 49.43], [-6.51, 1.96, 49.42], [-6.29, 2.08, 47.55], [-7.37, 3.71, 47.51], [-8.15, 1.13, 47.46], [-0.1, 3.02, 45.52], [-6.46, 1.98, 45.47], [-6.33, 2.07, 43.58], [-7.34, 3.72, 43.4], [-8.16, 1.12, 43.4], [-0.17, 2.99, 41.63], [-6.45, 1.98, 41.42], [-6.33, 2.07, 39.57], [-7.34, 3.72, 39.39], [-8.16, 1.12, 39.39], [-0.17, 2.99, 37.62], [-6.45, 1.98, 37.41], [-6.38, 2.06, 35.59], [-7.31, 3.73, 35.39], [-8.15, 1.12, 35.35], [-0.29, 2.91, 33.76], [-6.42, 2.05, 33.33], [-6.41, 2.02, 31.55], [-7.41, 3.59, 30.98], [-8.3, 1.24, 31.36]], "relaxed_positions_A": [[-8.71, 0.04, 7.3], [-6.8, 4.37, 6.57], [-1.9, 4.37, 6.57], [-6.52, 2.19, 8.15], [-2.18, 2.19, 8.15], [-8.71, 2.14, 9.74], [-8.71, 6.58, 9.75], [0.0, 0.0, 11.28], [0.0, 4.36, 11.28], [-6.54, 4.36, 12.82], [-2.18, 4.36, 12.82], [-6.54, 2.18, 14.36], [-2.18, 2.18, 14.36], [-8.72, 2.18, 15.91], [-8.72, 6.54, 15.91], [-8.72, 0.0, 17.45], [-8.72, 4.36, 17.45], [-6.54, 4.36, 18.99], [-2.18, 4.36, 18.99], [-6.54, 2.18, 20.53], [-2.18, 2.18, 20.53], [-8.72, 2.18, 22.07], [-8.72, 6.54, 22.07], [-8.72, 0.0, 23.61], [0.0, 4.36, 23.61], [-6.54, 4.41, 25.3], [-2.18, 4.4, 25.28], [-6.5, 2.07, 26.7], [-2.19, 2.04, 26.58], [-0.02, 1.59, 28.06], [-8.78, 7.4, 28.39], [-0.24, 2.45, 30.61], [-4.35, 4.4, 7.3], [-2.44, 0.01, 6.57], [-6.26, 0.01, 6.57], [-2.16, 6.55, 8.15], [-6.54, 6.55, 8.15], [-4.35, 6.5, 9.74], [-4.35, 2.22, 9.75], [-4.36, 4.36, 11.28], [-4.36, 0.0, 11.28], [-2.18, 0.0, 12.82], [-6.54, 0.0, 12.82], [-2.18, 6.54, 14.36], [-6.54, 6.54, 14.36], [-4.36, 6.54, 15.91], [-4.36, 2.18, 15.91], [-4.36, 4.36, 17.45], [-4.36, 0.0, 17.45], [-2.18, 0.0, 18.99], [-6.54, 0.0, 18.99], [-2.18, 6.54, 20.53], [-6.54, 6.54, 20.53], [-4.36, 6.54, 22.07], [-4.36, 2.18, 22.07], [-4.36, 4.36, 23.61], [-4.36, 0.0, 23.61], [-2.18, 8.65, 25.02], [-6.54, -0.01, 25.06], [-2.17, 6.7, 26.81], [-6.63, 6.72, 26.81], [-4.41, 7.1, 28.29], [-4.29, 1.28, 28.11], [-3.66, 0.94, 30.68], [-6.7, 7.99, 49.6], [-4.6, 6.86, 49.57], [-4.4, 6.96, 47.67], [-5.49, -0.12, 47.67], [-6.27, 6.03, 47.6], [-6.9, 7.89, 45.68], [-4.58, 6.87, 45.62], [-4.45, 6.94, 43.68], [-5.46, -0.1, 43.62], [-6.28, 6.03, 43.54], [-7.02, 7.83, 41.8], [-4.55, 6.89, 41.6], [-4.52, 6.91, 39.73], [-5.43, -0.09, 39.56], [-6.28, 6.03, 39.53], [-7.13, 7.79, 37.86], [-4.57, 6.89, 37.54], [-4.54, 6.89, 35.73], [-5.42, -0.08, 35.44], [-6.29, 6.04, 35.38], [-7.1, 7.75, 33.81], [-4.53, 7.0, 33.34], [-4.63, 6.83, 31.51], [-5.32, 0.11, 31.22], [-6.31, 6.02, 31.44], [-3.21, 1.01, 49.6], [-1.12, -0.11, 49.57], [-0.91, -0.01, 47.67], [-2.0, 1.62, 47.67], [-2.78, 7.78, 47.6], [-3.41, 0.91, 45.68], [-1.09, -0.1, 45.62], [-0.97, -0.04, 43.68], [-1.97, 1.64, 43.62], [-2.79, 7.77, 43.55], [-3.53, 0.86, 41.8], [-1.08, -0.08, 41.59], [-1.02, -0.07, 39.72], [-1.94, 1.66, 39.53], [-2.8, 7.77, 39.5], [-3.62, 0.81, 37.86], [-1.03, -0.11, 37.53], [-1.03, -0.09, 35.71], [-1.93, 1.67, 35.51], [-2.81, 7.77, 35.47], [-3.65, 0.73, 33.89], [-1.16, -0.02, 33.43], [-1.02, -0.28, 31.65], [-1.98, 1.75, 30.98], [-2.87, 8.11, 31.25], [-4.95, 4.5, 49.6], [-2.86, 3.37, 49.57], [-2.65, 3.48, 47.67], [-3.75, 5.11, 47.67], [-4.53, 2.54, 47.6], [-5.16, 4.4, 45.68], [-2.84, 3.39, 45.62], [-2.71, 3.45, 43.67], [-3.71, 5.13, 43.61], [-4.53, 2.54, 43.55], [-5.27, 4.35, 41.79], [-2.81, 3.4, 41.59], [-2.77, 3.43, 39.72], [-3.68, 5.15, 39.56], [-4.54, 2.54, 39.52], [-5.38, 4.29, 37.86], [-2.83, 3.43, 37.54], [-2.8, 3.42, 35.73], [-3.69, 5.16, 35.44], [-4.54, 2.55, 35.44], [-5.4, 4.31, 33.82], [-2.7, 3.47, 33.43], [-2.82, 3.6, 31.66], [-3.58, 5.25, 31.43], [-4.42, 2.47, 31.41], [-1.47, 6.24, 49.6], [-8.09, 5.12, 49.57], [-7.88, 5.22, 47.67], [-0.26, 6.85, 47.67], [-1.04, 4.29, 47.6], [-1.67, 6.15, 45.67], [-8.06, 5.13, 45.62], [-7.94, 5.19, 43.68], [-0.23, 6.87, 43.61], [-1.05, 4.29, 43.55], [-1.79, 6.09, 41.8], [-8.05, 5.13, 41.59], [-8.0, 5.17, 39.72], [-0.2, 6.89, 39.57], [-1.05, 4.28, 39.5], [-1.89, 6.03, 37.86], [-8.02, 5.19, 37.54], [-8.03, 5.15, 35.72], [-0.17, 6.89, 35.39], [-1.05, 4.29, 35.5], [-1.95, 6.05, 33.8], [-7.98, 4.97, 33.41], [-7.97, 5.16, 31.65], [-0.3, 6.77, 31.7], [-0.96, 4.05, 31.17], [-8.44, 2.76, 49.6], [-6.35, 1.63, 49.57], [-6.14, 1.73, 47.67], [-7.24, 3.37, 47.67], [-8.01, 0.8, 47.6], [0.08, 2.66, 45.67], [-6.32, 1.64, 45.62], [-6.2, 1.71, 43.68], [-7.2, 3.38, 43.62], [-8.02, 0.8, 43.55], [-0.04, 2.6, 41.8], [-6.31, 1.66, 41.59], [-6.25, 1.68, 39.72], [-7.17, 3.4, 39.54], [-8.03, 0.8, 39.51], [-0.16, 2.55, 37.87], [-6.27, 1.65, 37.55], [-6.27, 1.68, 35.74], [-7.15, 3.41, 35.5], [-8.02, 0.79, 35.45], [-0.2, 2.51, 33.91], [-6.33, 1.71, 33.4], [-6.3, 1.69, 31.65], [-7.29, 3.29, 31.09], [-8.21, 0.95, 31.39]], "largest_force_eV_per_A": 0.01}, "notes_on_the_results": {"warnings": ["AlSb's bare levels, and so the dipole, are those of its partly filled plane, and may be far from a real surface's. So may the line-up, where the crystals hardly bond.", "In the slab of PbTiO₃, the elements' potentials have shifted from the bulk's by amounts that differ by 0.29 eV, and their mean places its edges.", "The joined cell has rearranged, moving an atom of Al in AlSb by 2.1 Å, and another search could end elsewhere.", "The crystals have begun to react or mix, and the values include that. These atoms have lost at least half of their shortest bonds to their own crystal, and are bonded to the other: 2 Al of AlSb (from Sb to O).", "Alone, the slab of AlSb has rearranged, moving an atom of Al by 1.6 Å. Its bare levels are that slab's, and the work is measured against it.", "In the joined cell, through much of the slab of PbTiO₃, some distances between neighbours have changed by about 0.3 Å beyond any strain, so it may no longer have the structure that is named.", "The film is thin, and has vacuum above it, so one under an electrode could keep more polarisation. Where the cell is wide enough, it may have lost its field by splitting into columns that are polarised in opposite directions, in a pattern that depends on the cell and can differ between the joined cell and the film alone. The comparison with measurements had nearly rigid films, and doesn't test a freed one.", "The pairs of endings were ranked with nearly rigid films, and another could come first if its film were freed too. The standard errors don't allow for that, or for a tie.", "In r²SCAN+rVV10 the joined cell has next to no gap, so charge may have passed between the crystals, which can keep the film polarised there. Its structure and bonding are less sure for that.", "The comparison with measurements had no search of the whole zone, and took every spin–orbit shift from r²SCAN, so it doesn't test how the edges of PbTiO₃ are found here."], "why_null": "Values of valence_offset_eV, conduction_offset_eV, work_of_separation_J_per_m2, interface_dipole_eV and alignment that aren't known to be sound are left out."}, "run_times": ["structure search with the learned potential PET-MAD and D3 (189 atoms): 632 s on 16 vCPUs (AMD EPYC).", "r²SCAN+rVV10 potentials and edges of a bulk crystal in our DFT code, 2 runs (2 to 5 atoms): 7 to 8 s each on 16 vCPUs (AMD EPYC).", "HSE06 band edges of a bulk crystal in our DFT code, 2 runs (2 to 5 atoms): 5 to 15 s each on 16 vCPUs (AMD EPYC).", "r²SCAN+rVV10 relaxation of a slab in our DFT code, 6 runs (64 to 189 atoms): 74 to 1,126 s each on 16 vCPUs (AMD EPYC, Intel Xeon).", "r²SCAN+rVV10 single point of a slab in our DFT code, 2 runs (189 atoms): 189 to 235 s each on 60 vCPUs (AMD EPYC).", "r²SCAN+rVV10 single point of a slab in our DFT code, 3 runs (64 to 125 atoms): 103 to 297 s each on 16 vCPUs (AMD EPYC, Intel Xeon).", "r²SCAN+rVV10 single point of a slab in our DFT code, 3 runs (189 atoms): 267 to 672 s each on 32 vCPUs (Intel Xeon).", "r²SCAN+rVV10 single point of a slab in our DFT code (64 atoms): 217 s on 8 vCPUs (Intel Xeon).", "r²SCAN+rVV10 single point of a slab in our DFT code, 2 runs (125 atoms): 116 to 672 s each on 16 vCPUs (AMD EPYC, Intel Xeon).", "potentials and band edges of a bulk crystal in our DFT code, in r²SCAN+rVV10, 2 runs (2 to 5 atoms): 3 to 4 s each on 16 vCPUs (AMD EPYC).", "r²SCAN+rVV10 relaxation of a slab in our DFT code, by its own optimiser, 3 runs (125 to 189 atoms): 155 to 357 s each on 32 vCPUs (Intel Xeon).", "HSE06 band edges of AlSb, at listed points and over the zone, in our DFT code (2 atoms): 10 s on 16 vCPUs (AMD EPYC).", "HSE06 band edges of PbTiO₃, at listed points and over the zone, in our DFT code (5 atoms): 7 s on 16 vCPUs (AMD EPYC).", "HSE06 band edges of PbTiO₃ over the zone, without and with spin–orbit coupling, each started from r²SCAN, in our DFT code (5 atoms): 71 s on 16 vCPUs (Intel Xeon)."]}